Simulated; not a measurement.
{"formula": "Ca5Sb4", "space_group": "Cmce", "property": "plasma frequency and Fermi velocity", "method": {"name": "r²SCAN+rVV10", "program": "The DFT code and BoltzTraP2 26.3.1", "known_error": "In our tests on 28 metals, its plasma frequencies missed the measured ones by 13% in the median and were mostly too high, most of all in the magnets Fe and FeSn, at 1.7 and 2.6 times the measured."}, "notes": ["BoltzTraP2 interpolated the bands from 207 irreducible k-points. The sums over the Fermi surface are at 300 K, without spin–orbit coupling. The plasma frequency is Drude's, unscreened. All electrons are taken to have one mean free path λ, which isn't calculated. Correlations that make electrons heavier are left out."], "caution": "Some of these results are doubtful; see the notes after them.", "structure": {"cell": {"a": 16.176, "b": 8.197, "c": 8.212}, "sites": [["Ca", "4a", 0, 0, 0], ["Ca", "16g", 0.1462, 0.1684, 0.3351], ["Sb", "8d", 0.1987, 0, 0], ["Sb", "8f", 0, 0.1234, 0.6236]], "relaxed_in": "r²SCAN+rVV10", "starting_structure": "a guess, made by putting other elements into another crystal's structure, and relaxing or resizing it with learned potentials"}, "values": {"plasma_frequency_eV": 0.29, "rms_fermi_velocity_1e5_m_per_s": 1.67, "resistivity_times_mean_free_path_1e-16_ohm_m2": null, "lowest_plasma_frequency_eV": 0.13, "highest_plasma_frequency_eV": 0.37, "resistivity_times_mean_free_path_along_best_axis_1e-16_ohm_m2": 733, "resistivity_times_mean_free_path_along_worst_axis_1e-16_ohm_m2": null}, "ground_state": {"method": "r²SCAN+rVV10", "program": "dft", "energy_above_hull_meV_per_atom": 0, "magnetic_order": "none"}, "notes_on_the_results": {"notes": ["The plasma frequency is 0.37 eV along c, 0.32 along b and 0.13 along a, with a root mean square of 0.29. On their own k-mesh, these sums have 0.035 states per eV and atom at the Fermi level.", "The resistivity times λ is 733 × 10⁻¹⁶ Ω m² along c, 893 along b and 4100 along a, with a harmonic mean of 1100. A product of over 999 isn't given as a value, since it is only rough, and the k-mesh's noise can make it far too low.", "A plasma frequency under 0.2 eV may be mostly the k-mesh's noise.", "In this method it has few carriers, whose number rests on a slight overlap of the bands, so these figures are only rough.", "The remaining notes are on the crystal's structure and ground state.", "The crystal's relaxation began in space group Pnma with 36 atoms in the primitive cell, and ended within 0.03 Å of the higher symmetry of space group Cmce.", "The ground state's bands, in r²SCAN+rVV10, touch or overlap only slightly, and that functional can close a real gap."]}, "run_times": {"this_property": ["r²SCAN+rVV10 single point with band energies, 5 runs (18 atoms, 48 k-points): from 20 s (bands at 36 k-points) to 2.4 min (bands at 320 k-points) on 16 vCPUs, summing to 5.7 min.", "BoltzTraP2, band interpolation and Boltzmann transport, 3 runs (18 atoms, 4 bands): from 2 s (36 irreducible k-points) to 3 s (207 irreducible k-points) on 4 vCPUs (AMD EPYC), summing to 7 s.", "Together these used 91 vCPU-minutes."]}}